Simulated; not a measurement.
{"series": "Selective deposition: Hf(NMe₂)₄ [tetrakis(dimethylamido)hafnium] on a layer of each inhibitor on hydroxylated wurtzite ZnO(0001), with 5.6 bridging OH per nm²", "what_changes": "the inhibitor", "about": "These values are gathered from the members' own records, and the series may have further members that aren't given here. A pair of members is compared in the methods that have both. The methods disagree on it if two put it in opposite orders, each by more than any stated margin, and it's otherwise too close to tell if one is within that margin. Signs are counted likewise. A percentage is null where the mean size is within the margin. Agreement between methods doesn't show that they're right.", "quantities": [{"quantity": "the whole precursor's adsorption energy on the full layer, in eV", "methods_and_checks": ["Plane-wave PAW DFT on slabs in the DFT code. Learned potentials proposed the structures, r²SCAN+rVV10 converged them, and any other method is a single point on those. Energies have no zero-point terms. Each member has the fastest of its searched reactions, by transition-state theory at 250 °C and 10 Pa, so the sort can change along the series. A product can fall back until its by-product leaves, or until a further step uses it up, which is assumed to take a second. An H atom that splits off an arriving molecule on a metal is assumed not to return. The layer is one packing in a small periodic cell, on an ideal slab, and a missing molecule repeats in every cell. A real layer has a range of gaps, and boundaries and dirt, and can spread aside to make room. A co-reactant can also change it, as by hydrolysing a silane's remaining ligands. So these numbers don't say whether a real film grows. No barrier in a layer has been checked against a measurement. Forty cases on layers were searched again, from another seed and with twice the effort. In r²SCAN+rVV10, 76 bound states moved by 0.06 eV on average (5% of the binding), and three were lower by 0.2 to 0.9 eV. 126 reactions' tops moved by 0.15 eV (13% of their mean distance from the gas's level): 12 were lower by 0.2 to 1.3 eV, and 14 higher by 0.2 to 1.0. So the fastest rate at 250 °C moved over a hundredfold on 17 of 75 faces. Both searches share their potentials and their rules for sites, and can miss the same path. These are calculated steps on ideal slabs, and no forecast of whether or where a film grows, even where the methods agree. A rule that we built on such steps called 22 of 50 published cases of selective deposition rightly (44%), where always saying “no selectivity” gets 25."], "members": [{"member": "SiMe₃(NMe₂) [(dimethylamino)trimethylsilane]", "r²SCAN+rVV10": -0.56, "rev-vdW-DF2": -0.5, "optB88-vdW": -0.76, "HSE06-D3(BJ)": -0.61}]}, {"quantity": "the energy of the fastest reaction's top on the full layer, from the reactants, in eV"}, {"quantity": "the whole precursor's adsorption energy on the layer with one molecule missing, in eV", "methods_and_checks": ["Plane-wave PAW DFT on slabs in the DFT code. Learned potentials proposed the structures, r²SCAN+rVV10 converged them, and any other method is a single point on those. Energies have no zero-point terms. Each member has the fastest of its searched reactions, by transition-state theory at 250 °C and 10 Pa, so the sort can change along the series. A product can fall back until its by-product leaves, or until a further step uses it up, which is assumed to take a second. An H atom that splits off an arriving molecule on a metal is assumed not to return. The layer is one packing in a small periodic cell, on an ideal slab, and a missing molecule repeats in every cell. A real layer has a range of gaps, and boundaries and dirt, and can spread aside to make room. A co-reactant can also change it, as by hydrolysing a silane's remaining ligands. So these numbers don't say whether a real film grows. No barrier in a layer has been checked against a measurement. Forty cases on layers were searched again, from another seed and with twice the effort. In r²SCAN+rVV10, 76 bound states moved by 0.06 eV on average (5% of the binding), and three were lower by 0.2 to 0.9 eV. 126 reactions' tops moved by 0.15 eV (13% of their mean distance from the gas's level): 12 were lower by 0.2 to 1.3 eV, and 14 higher by 0.2 to 1.0. So the fastest rate at 250 °C moved over a hundredfold on 17 of 75 faces. Both searches share their potentials and their rules for sites, and can miss the same path. These are calculated steps on ideal slabs, and no forecast of whether or where a film grows, even where the methods agree. A rule that we built on such steps called 22 of 50 published cases of selective deposition rightly (44%), where always saying “no selectivity” gets 25."], "members": [{"member": "SiMe₃(NMe₂) [(dimethylamino)trimethylsilane]", "r²SCAN+rVV10": -1.94, "rev-vdW-DF2": -1.27, "optB88-vdW": -1.77, "HSE06-D3(BJ)": -1.85}]}, {"quantity": "the energy of the fastest reaction's top on the layer with one molecule missing, from the reactants, in eV"}]}